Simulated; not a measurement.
{"material": "R-3m AgInO₂(01-12) on P4/nmm LaSF(001)", "family": "junctions of semiconductors and insulators", "design": {"substrate": "LaSF", "film": "AgInO2", "fit": 1}, "method": "One abrupt interface between two stoichiometric slabs in vacuum, at 0 K, with the film strained to the substrate. Indices are on the axes of each space group's standard setting. Each crystal was relaxed beforehand in r²SCAN+rVV10 in VASP. The learned potential PET-MAD ranked its faces and endings, and with D3 chose the arrangement, and but for magnetic metals and some other magnets set the film's thinning and inner displacements and each slab's far face, which DFT holds as they are. r²SCAN+rVV10 in our DFT code (PAW, 480 eV, dipole correction) relaxed up to 6 Å on each side of the interface, and the same atoms of each slab alone, for up to three pairs of endings. The values are those of the pair with the highest work of separation less the cost of its two cuts, which is the potential's less what the bare slabs gain in DFT. Band edges are those of the unstrained bulk crystals in HSE06, plus any spin–orbit shift from r²SCAN in VASP, lined up by the atoms' potentials in each slab's middle, and followed to the interface along any field there.", "check_against_measurements": {"summary": "The valence offsets were compared with published measurements on 103 pairs, whatever face was measured, and the conduction offsets on 40, many of them derived from measured gaps. They were 0.91 and 0.93 eV off (root mean square). Half of the valence offsets were within 0.38 eV, but 19 missed by over 1 eV, and the worst by 3.9 eV. Sorted afterwards, those with a face that is said to be made neutral by a partly filled plane, or with a warning of a field, did no better than predicting no change, and those with a gap of over 6 eV were about 1.2 eV off. The work and the dipole are unchecked. About a fifth of the library was added after this comparison: most of its magnets, ordered alloys and semimetals, every crystal of over 24 atoms, and those with Pr, Nd or a noble gas.", "properties": {"valence offset": {"bar": "missed, with a mean error in a change of 0.92 eV, against a bar of 0.35 and 1.76 for predicting no change", "least_change_taken_as_resolved": "0.95 eV"}, "conduction offset": {"bar": "missed, with a mean error in a change of 0.70 eV, against a bar of 0.35 and 1.42 for predicting no change", "least_change_taken_as_resolved": "0.95 eV"}}}, "known_limit": "Our DFT code often warns that a k-mesh, which is shifted off Γ, lacks the crystal's symmetry. For 107 bulk crystals with that warning, the HSE06 gaps were within 0.1 eV of VASP's. Its effect on the slabs is untested.", "warnings": ["Nothing tests how far the two crystals would react in time, or whether this interface could be grown. Other faces, endings or oxygen contents can give very different values."], "caution": "Some of these results are doubtful; see the notes after them.", "substrate": {"formula": "LaSF", "space_group": "P4/nmm", "lattice_lengths_A": [4.039, 4.039, 6.932], "face": "(001)", "cells_in_the_ending": 1, "outer_planes_before_relaxing": "S, La at 0.8 Å, F₂ at 2.4 Å", "on_the_relaxed_bare_face": "each element's outermost atom lies at a depth of 0.0 Å for S, 0.9 Å for La and 2.5 Å for F", "hse06_gap_eV": 2.35, "r2scan_rvv10_gap_without_spin_orbit_coupling_eV": 1.82, "spin_orbit_coupling_included": true, "bare_ionisation_energy_eV": 7.01, "bare_electron_affinity_eV": 4.66}, "film": {"formula": "AgInO2", "space_group": "R-3m", "lattice_lengths_A": [3.275, 3.275, 18.912], "face": "(01-12)", "cells_in_the_ending": 1, "outer_planes_before_relaxing": "O, AgIn at 0.6 Å, O at 1.2 Å, O at 2.7 Å", "on_the_relaxed_bare_face": "each element's outermost atom lies at a depth of 0.0 Å for O, 0.7 Å for In and 0.8 Å for Ag", "note": "The lattice lengths are the unstrained crystal's, and the bare levels the strained film's.", "hse06_gap_eV": 1.62, "r2scan_rvv10_gap_without_spin_orbit_coupling_eV": 0.7, "spin_orbit_coupling_included": true, "bare_ionisation_energy_eV": 6.51, "bare_electron_affinity_eV": 4.9}, "fit": "4 cells of AgInO₂(01-12) on 5 of LaSF(001), with [4-1-3-1] along [120], in 81.6 Å² and 234 atoms; the film is strained by −2.5% and −3.0% in the plane and +3.4% along its normal", "values": {"valence_offset_eV": 0.43, "conduction_offset_eV": -0.31, "work_of_separation_J_per_m2": 0.92, "shortest_distance_across_A": 2.2, "interface_dipole_eV": -0.07, "alignment": "straddling (type I), with the lower conduction edge in AgInO₂ and the higher valence edge in AgInO₂"}, "standard_errors": {}, "definitions": {"valence_offset_eV": "The film's valence edge less the substrate's.", "conduction_offset_eV": "The film's conduction edge less the substrate's.", "work_of_separation_J_per_m2": "The energy to part the interface into two relaxed slabs, with the film still strained.", "shortest_distance_across_A": "The shortest distance between an atom of the substrate and one of the film.", "interface_dipole_eV": "How far joining raises the film's levels against the substrate's, from where a common vacuum level puts them."}, "search": ["the learned potential PET-MAD, with D3's dispersion, relaxed 32 placings, and has a work of separation of 0.93 J/m² for this one", "LaSF ends, before relaxing and in one cell of its face, in S, La at 0.8 Å, F₂ at 2.4 Å", "AgInO₂ ends, before relaxing and in one cell of its face, in O, AgIn at 0.6 Å, O at 1.2 Å, O at 2.7 Å"], "other_endings": [], "bonding": "shortest distance across 2.20 Å (O–La, the film's atom first); contacts within 1.17 times their covalent radii and 0.7 Å of both atoms' shortest: O–La 3.7 per nm² at 2.20–2.44 Å, Ag–S 2.5 per nm² at 2.39–2.72 Å, In–S 2.5 per nm² at 2.66–2.80 Å, Ag–La 1.2 per nm² at 3.97 Å", "structure": {"cell_A": [[4.039, 8.077, 0.0], [-8.077, 4.039, 0.0], [0.0, 0.0, 57.6]], "symbols": "S La F F La S S La F F La S S La F F La S S La F F La S S La F F La S S La F F La S S La F F La S S La F F La S S La F F La S S La F F La S S La F F La S S La F F La S S La F F La S S La F F La S S La F F La S O Ag In O O Ag In O O Ag In O O Ag In O O Ag In O O Ag In O O Ag In O O Ag In O O Ag In O O Ag In O O Ag In O O Ag In O O Ag In O O Ag In O O Ag In O O Ag In O O Ag In O O Ag In O O Ag In O O Ag In O O Ag In O O Ag In O O Ag In O O Ag In O O Ag In O O Ag In O O Ag In O O Ag In O O Ag In O O Ag In O O Ag In O O Ag In O O Ag In O O Ag In O O Ag In O O Ag In O", "substrate_atoms": 90, "positions_from_the_learned_potential_A": [[-2.02, 4.04, 6.5], [-4.03, 6.05, 7.4], [-4.03, 4.03, 9.02], [-2.02, 6.05, 9.01], [-2.02, 4.04, 10.62], [-4.04, 6.06, 11.44], [-2.02, 4.04, 13.55], [-4.04, 6.06, 14.37], [-4.04, 4.04, 15.96], [-2.02, 6.06, 15.96], [-2.02, 4.04, 17.55], [-4.04, 6.06, 18.38], [-2.02, 4.04, 20.48], [-4.05, 6.06, 21.31], [-4.04, 3.99, 22.94], [-1.98, 6.03, 22.79], [-2.0, 3.97, 24.55], [-3.9, 6.2, 25.2], [-2.02, 8.08, 6.5], [-4.03, 10.09, 7.4], [-4.03, 8.07, 9.02], [-2.02, 10.09, 9.01], [-2.02, 8.08, 10.62], [-4.04, 10.1, 11.44], [-2.02, 8.08, 13.55], [-4.04, 10.1, 14.37], [-4.04, 8.08, 15.96], [-2.02, 10.1, 15.96], [-2.02, 8.08, 17.55], [-4.04, 10.1, 18.38], [-2.02, 8.08, 20.48], [-4.06, 10.12, 21.3], [-4.09, 8.16, 22.86], [-2.04, 10.13, 22.85], [-2.04, 8.04, 24.27], [-3.94, 10.21, 25.36], [-6.06, 4.04, 6.5], [0.0, 2.01, 7.4], [-4.03, 12.11, 9.02], [-6.06, 6.05, 9.01], [-6.06, 4.04, 10.62], [-0.0, 2.02, 11.44], [-6.06, 4.04, 13.55], [-0.0, 2.02, 14.37], [0.0, 0.0, 15.96], [-6.06, 6.06, 15.96], [-6.06, 4.04, 17.55], [-0.0, 2.02, 18.38], [-6.06, 4.04, 20.48], [0.0, 2.02, 21.34], [-8.06, 4.06, 22.93], [-6.06, 6.06, 22.93], [-6.02, 4.08, 24.48], [0.16, 1.87, 25.57], [-6.06, 8.08, 6.5], [0.0, 6.05, 7.4], [0.01, 4.03, 9.02], [2.02, 6.05, 9.01], [-6.06, 8.08, 10.62], [0.0, 6.06, 11.44], [2.02, 4.04, 13.55], [0.0, 6.06, 14.37], [-0.0, 4.04, 15.96], [2.02, 6.06, 15.96], [2.02, 4.04, 17.55], [0.0, 6.06, 18.38], [2.02, 4.04, 20.48], [0.02, 6.02, 21.31], [0.03, 3.97, 22.97], [2.01, 6.06, 22.98], [2.03, 4.08, 24.72], [-0.14, 6.01, 25.39], [2.02, 8.08, 6.5], [0.0, 10.09, 7.4], [0.01, 8.07, 9.02], [-2.02, 2.02, 9.01], [2.02, 8.08, 10.62], [0.0, 10.1, 11.44], [2.02, 8.08, 13.55], [0.0, 10.1, 14.37], [-0.0, 8.08, 15.96], [-2.02, 2.02, 15.96], [2.02, 8.08, 17.55], [0.0, 10.1, 18.38], [2.02, 8.08, 20.48], [-4.03, 2.02, 21.28], [0.03, 8.08, 22.89], [-2.05, 1.97, 23.01], [1.96, 8.03, 24.62], [-0.34, 9.95, 25.44], [-1.97, 3.0, 51.1], [-0.15, 3.61, 50.28], [1.56, 9.23, 50.34], [-4.29, 2.23, 49.74], [-2.05, 1.29, 48.23], [-0.22, 1.9, 47.51], [-3.76, 2.4, 47.6], [-0.39, 8.58, 46.87], [-3.14, 2.61, 45.47], [-1.31, 3.22, 44.79], [0.2, 8.78, 44.8], [-1.51, 9.91, 44.13], [0.66, 8.92, 42.66], [-1.56, 1.46, 41.98], [-1.05, 10.05, 41.99], [0.26, 2.09, 41.32], [-0.6, 10.18, 39.85], [-2.81, 2.72, 39.17], [0.72, 2.22, 39.18], [-0.99, 3.35, 38.51], [-0.84, 8.42, 37.04], [0.98, 9.04, 36.37], [-0.53, 3.49, 36.37], [-1.24, 1.59, 35.7], [-0.08, 3.62, 34.23], [-4.31, 2.22, 33.56], [-0.78, 1.72, 33.56], [-2.49, 2.85, 32.89], [-0.19, 1.87, 31.5], [-0.33, 8.63, 30.64], [-1.87, 3.02, 30.85], [1.5, 9.27, 29.86], [-1.05, 3.35, 28.95], [0.77, 3.97, 28.19], [-1.5, 1.58, 27.82], [-2.23, 3.25, 26.62], [3.08, 8.05, 51.1], [-7.22, 4.62, 50.28], [2.56, 6.2, 50.34], [0.76, 7.28, 49.74], [3.0, 6.34, 48.23], [-3.25, 10.98, 47.51], [1.28, 7.45, 47.6], [0.62, 5.55, 46.87], [1.91, 7.65, 45.47], [-0.3, 0.2, 44.79], [1.21, 5.75, 44.8], [-0.5, 6.88, 44.13], [1.67, 5.89, 42.66], [-4.59, 10.55, 41.98], [-0.04, 7.02, 41.99], [-2.76, 11.18, 41.32], [0.41, 7.15, 39.85], [2.24, 7.77, 39.17], [-6.35, 3.23, 39.18], [0.02, 0.32, 38.51], [0.17, 5.39, 37.04], [1.99, 6.01, 36.37], [-7.6, 4.5, 36.37], [-4.27, 10.68, 35.7], [-7.15, 4.63, 34.23], [0.74, 7.27, 33.56], [-3.81, 10.81, 33.56], [2.56, 7.9, 32.89], [-3.25, 11.02, 31.46], [0.67, 5.56, 30.77], [3.09, 8.07, 30.75], [2.48, 6.16, 29.94], [-0.2, 0.15, 28.72], [-6.35, 4.69, 28.37], [3.14, 6.39, 27.82], [1.77, 7.87, 26.96], [-3.99, 9.06, 51.1], [-2.17, 9.67, 50.28], [-4.5, 7.21, 50.34], [1.76, 4.25, 49.74], [-4.07, 7.35, 48.23], [-2.24, 7.96, 47.51], [-5.78, 8.46, 47.6], [-6.44, 6.56, 46.87], [-5.15, 8.66, 45.47], [-3.33, 9.28, 44.79], [-5.86, 6.76, 44.8], [0.51, 3.85, 44.13], [-5.4, 6.9, 42.66], [-3.58, 7.52, 41.98], [0.97, 3.99, 41.99], [-1.76, 8.15, 41.32], [1.42, 4.13, 39.85], [-4.83, 8.78, 39.17], [-1.3, 8.28, 39.18], [-3.01, 9.41, 38.51], [1.18, 2.36, 37.04], [-5.08, 7.02, 36.37], [-2.55, 9.55, 36.37], [-3.26, 7.65, 35.7], [-2.1, 9.68, 34.23], [1.74, 4.24, 33.56], [-2.8, 7.78, 33.56], [-4.51, 8.91, 32.89], [-2.16, 8.04, 31.47], [-6.4, 6.55, 30.85], [-3.88, 9.13, 30.73], [-4.56, 7.2, 30.11], [-3.3, 9.25, 28.6], [-1.52, 9.78, 27.51], [-4.06, 7.3, 27.98], [-5.61, 8.46, 27.07], [-2.98, 6.03, 51.1], [-1.16, 6.64, 50.28], [-3.49, 4.18, 50.34], [-5.3, 5.26, 49.74], [-3.06, 4.32, 48.23], [-1.23, 4.93, 47.51], [-4.77, 5.43, 47.6], [-5.43, 3.53, 46.87], [-4.14, 5.63, 45.47], [-2.32, 6.25, 44.79], [-4.85, 3.73, 44.8], [-6.56, 4.86, 44.13], [-4.39, 3.87, 42.66], [-2.57, 4.49, 41.98], [-6.1, 5.0, 41.99], [-0.75, 5.12, 41.32], [-5.65, 5.13, 39.85], [-3.82, 5.75, 39.17], [-0.29, 5.25, 39.18], [-2.0, 6.38, 38.51], [-5.89, 3.37, 37.04], [-4.07, 3.99, 36.37], [-1.54, 6.52, 36.37], [-2.25, 4.62, 35.7], [-1.09, 6.65, 34.23], [-5.32, 5.25, 33.56], [-1.79, 4.75, 33.56], [-3.5, 5.88, 32.89], [-1.16, 4.98, 31.52], [-5.38, 3.58, 30.88], [-2.82, 6.13, 30.79], [-3.5, 4.18, 30.15], [-2.15, 6.44, 28.68], [-0.21, 7.13, 27.89], [-2.75, 4.48, 28.15], [-4.58, 5.29, 27.68]], "relaxed_positions_A": [[-2.02, 4.04, 6.5], [-4.03, 6.05, 7.4], [-4.03, 4.03, 9.02], [-2.02, 6.05, 9.01], [-2.02, 4.04, 10.62], [-4.04, 6.06, 11.44], [-2.02, 4.04, 13.55], [-4.04, 6.06, 14.37], [-4.04, 4.04, 15.96], [-2.02, 6.06, 15.96], [-2.02, 4.04, 17.55], [-4.04, 6.06, 18.38], [-2.02, 4.04, 20.48], [-4.05, 6.07, 21.31], [-4.04, 4.0, 22.93], [-1.99, 6.03, 22.79], [-2.0, 3.96, 24.54], [-3.91, 6.21, 25.22], [-2.02, 8.08, 6.5], [-4.03, 10.09, 7.4], [-4.03, 8.07, 9.02], [-2.02, 10.09, 9.01], [-2.02, 8.08, 10.62], [-4.04, 10.1, 11.44], [-2.02, 8.08, 13.55], [-4.04, 10.1, 14.37], [-4.04, 8.08, 15.96], [-2.02, 10.1, 15.96], [-2.02, 8.08, 17.55], [-4.04, 10.1, 18.38], [-2.02, 8.08, 20.48], [-4.07, 10.12, 21.3], [-4.1, 8.16, 22.86], [-2.03, 10.14, 22.83], [-2.04, 8.05, 24.24], [-3.94, 10.2, 25.36], [-6.06, 4.04, 6.5], [0.0, 2.01, 7.4], [-4.03, 12.11, 9.02], [-6.06, 6.05, 9.01], [-6.06, 4.04, 10.62], [0.0, 2.02, 11.44], [-6.06, 4.04, 13.55], [0.0, 2.02, 14.37], [0.0, 0.0, 15.96], [-6.06, 6.06, 15.96], [-6.06, 4.04, 17.55], [0.0, 2.02, 18.38], [-6.06, 4.04, 20.48], [0.0, 2.02, 21.34], [-8.07, 4.06, 22.92], [-6.06, 6.06, 22.93], [-6.03, 4.08, 24.45], [0.15, 1.88, 25.56], [-6.06, 8.08, 6.5], [0.0, 6.05, 7.4], [0.01, 4.03, 9.02], [2.02, 6.05, 9.01], [-6.06, 8.08, 10.62], [0.0, 6.06, 11.44], [2.02, 4.04, 13.55], [0.0, 6.06, 14.37], [0.0, 4.04, 15.96], [2.02, 6.06, 15.96], [2.02, 4.04, 17.55], [0.0, 6.06, 18.38], [2.02, 4.04, 20.48], [0.02, 6.02, 21.31], [0.03, 3.97, 22.96], [2.0, 6.06, 22.98], [2.02, 4.08, 24.71], [-0.14, 6.02, 25.39], [2.02, 8.08, 6.5], [0.0, 10.09, 7.4], [0.01, 8.07, 9.02], [-2.02, 2.02, 9.01], [2.02, 8.08, 10.62], [0.0, 10.1, 11.44], [2.02, 8.08, 13.55], [0.0, 10.1, 14.37], [0.0, 8.08, 15.96], [-2.02, 2.02, 15.96], [2.02, 8.08, 17.55], [0.0, 10.1, 18.38], [2.02, 8.08, 20.48], [-4.03, 2.02, 21.27], [0.03, 8.08, 22.88], [-2.05, 1.97, 23.0], [1.95, 8.03, 24.6], [-0.33, 9.95, 25.43], [-1.94, 3.01, 51.09], [-0.12, 3.62, 50.27], [1.58, 9.23, 50.33], [-4.27, 2.24, 49.73], [-2.03, 1.3, 48.22], [-0.19, 1.91, 47.5], [-3.74, 2.41, 47.59], [-0.36, 8.59, 46.86], [-3.11, 2.61, 45.46], [-1.28, 3.23, 44.78], [0.23, 8.79, 44.79], [-1.48, 9.92, 44.12], [0.69, 8.93, 42.65], [-1.53, 1.47, 41.97], [-1.03, 10.05, 41.98], [0.29, 2.1, 41.31], [-0.57, 10.19, 39.84], [-2.78, 2.73, 39.17], [0.75, 2.23, 39.17], [-0.96, 3.36, 38.5], [-0.81, 8.43, 37.03], [1.01, 9.04, 36.36], [-0.51, 3.5, 36.36], [-1.21, 1.6, 35.69], [-0.05, 3.63, 34.22], [-4.29, 2.23, 33.55], [-0.75, 1.73, 33.55], [-2.46, 2.86, 32.88], [-0.18, 1.87, 31.49], [-0.34, 8.63, 30.58], [-1.86, 3.02, 30.84], [1.51, 9.27, 29.85], [-1.05, 3.34, 28.93], [0.75, 4.0, 28.19], [-1.5, 1.58, 27.8], [-2.25, 3.25, 26.61], [3.11, 8.06, 51.09], [-7.19, 4.62, 50.27], [2.59, 6.2, 50.33], [0.78, 7.28, 49.73], [3.02, 6.35, 48.22], [-3.22, 10.99, 47.5], [1.31, 7.46, 47.59], [0.65, 5.56, 46.86], [1.94, 7.66, 45.46], [-0.27, 0.2, 44.78], [1.24, 5.76, 44.79], [-0.47, 6.89, 44.12], [1.7, 5.9, 42.65], [-4.56, 10.55, 41.97], [-0.02, 7.03, 41.98], [-2.74, 11.18, 41.31], [0.44, 7.16, 39.84], [2.26, 7.78, 39.17], [-6.32, 3.24, 39.17], [0.05, 0.33, 38.5], [0.2, 5.4, 37.03], [2.02, 6.02, 36.36], [-7.57, 4.51, 36.36], [-4.24, 10.68, 35.69], [-7.12, 4.64, 34.22], [0.76, 7.28, 33.55], [-3.78, 10.82, 33.55], [2.58, 7.91, 32.88], [-3.24, 11.02, 31.45], [0.67, 5.58, 30.74], [3.1, 8.07, 30.73], [2.48, 6.17, 29.92], [-0.19, 0.15, 28.71], [-6.33, 4.65, 28.37], [3.14, 6.39, 27.81], [1.78, 7.87, 26.94], [-3.96, 9.07, 51.09], [-2.14, 9.67, 50.27], [-4.47, 7.21, 50.33], [1.79, 4.25, 49.73], [-4.04, 7.36, 48.22], [-2.21, 7.96, 47.5], [-5.76, 8.47, 47.59], [-6.42, 6.57, 46.86], [-5.13, 8.67, 45.46], [-3.3, 9.29, 44.78], [-5.83, 6.77, 44.79], [0.54, 3.86, 44.12], [-5.37, 6.91, 42.65], [-3.55, 7.52, 41.97], [0.99, 4.0, 41.98], [-1.73, 8.15, 41.31], [1.45, 4.13, 39.84], [-4.8, 8.79, 39.17], [-1.27, 8.29, 39.17], [-2.98, 9.42, 38.5], [1.2, 2.37, 37.03], [-5.05, 7.02, 36.36], [-2.53, 9.55, 36.36], [-3.23, 7.65, 35.69], [-2.07, 9.69, 34.22], [1.77, 4.25, 33.55], [-2.77, 7.79, 33.55], [-4.48, 8.92, 32.88], [-2.14, 8.05, 31.46], [-6.4, 6.56, 30.83], [-3.87, 9.13, 30.72], [-4.56, 7.21, 30.1], [-3.3, 9.25, 28.58], [-1.52, 9.75, 27.5], [-4.06, 7.3, 27.98], [-5.62, 8.47, 27.08], [-2.95, 6.04, 51.09], [-1.13, 6.64, 50.27], [-3.47, 4.18, 50.33], [-5.28, 5.26, 49.73], [-3.03, 4.33, 48.22], [-1.2, 4.93, 47.5], [-4.75, 5.44, 47.59], [-5.41, 3.54, 46.86], [-4.12, 5.64, 45.46], [-2.29, 6.26, 44.78], [-4.82, 3.74, 44.79], [-6.53, 4.87, 44.12], [-4.36, 3.88, 42.65], [-2.54, 4.5, 41.97], [-6.07, 5.01, 41.98], [-0.72, 5.12, 41.31], [-5.62, 5.14, 39.84], [-3.79, 5.76, 39.17], [-0.26, 5.26, 39.17], [-1.97, 6.39, 38.5], [-5.86, 3.38, 37.03], [-4.04, 4.0, 36.36], [-1.52, 6.52, 36.36], [-2.22, 4.62, 35.69], [-1.06, 6.66, 34.22], [-5.29, 5.26, 33.55], [-1.76, 4.76, 33.55], [-3.47, 5.89, 32.88], [-1.15, 4.99, 31.51], [-5.36, 3.56, 30.88], [-2.82, 6.13, 30.79], [-3.5, 4.17, 30.16], [-2.16, 6.43, 28.67], [-0.21, 7.11, 27.88], [-2.76, 4.48, 28.14], [-4.59, 5.29, 27.68]], "largest_force_eV_per_A": 0.053}, "notes_on_the_results": {"warnings": ["The joined cell has rearranged, moving an atom of O in AgInO₂ by 2.0 Å, and another search could end elsewhere.", "The crystals have begun to react or mix, and the values include that. These atoms have lost at least half of their shortest bonds to their own crystal, and are bonded to the other: 1 Ag of AgInO₂ (from O to S)."]}, "run_times": ["structure search with the learned potential PET-MAD and D3 (234 atoms): 453 s on 16 vCPUs (AMD EPYC).", "r²SCAN+rVV10 potentials and edges of a bulk crystal in our DFT code, 2 runs (4 to 6 atoms): 7 to 9 s each on 16 vCPUs (Intel Xeon).", "HSE06 band edges of a bulk crystal in our DFT code, 2 runs (4 to 6 atoms): 6 to 19 s each on 16 vCPUs (AMD EPYC, Intel Xeon).", "r²SCAN+rVV10 relaxation of a slab in our DFT code, 3 runs (90 to 234 atoms): 94 to 331 s each on 16 vCPUs (AMD EPYC, Intel Xeon).", "r²SCAN+rVV10 single point of a slab in our DFT code (234 atoms): 506 s on 60 vCPUs (Intel Xeon).", "r²SCAN+rVV10 single point of a slab in our DFT code, 2 runs (90 to 144 atoms): 93 to 265 s each on 16 vCPUs (Intel Xeon)."]}